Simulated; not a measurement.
{"material": "amorphous Si₆₃Al₂₈La₉ oxide", "family": "silicate, aluminate and oxynitride glasses", "design": {"Al": 28, "Mg": 0, "Sr": 0, "La": 9, "Y": 0, "Sc": 0, "Ta": 0, "Ti": 0, "nitrogen": 0}, "nominal_atomic_percent": {"Si": 22.38, "Al": 9.95, "La": 3.2, "O": 64.48}, "method": "One small cell of this glass, which a learned potential quenched from the melt. r²SCAN in the DFT code relaxed the atoms without spin, in a cell whose volume the potential had set, and HSE06 was run on the result. A gap lies between a cell's highest filled and lowest empty levels at Γ, so tail and defect states count. The formation energy is from the elements' crystals and O₂ and N₂ molecules, with no correction. The quench is many orders of magnitude faster than any real melt's, and the glass has no hydrogen or pores, so a deposited film may be denser or lighter. This composition may crystallise or unmix when it is really melted.", "check_against_measurements": "None of these values has been checked against measurements.", "atoms_in_the_cell": {"Al": 7, "La": 3, "O": 51, "Si": 18}, "shows_crystalline_order": false, "formation_energy_ev_per_atom": -3.028, "r2scan_gap_ev": 4.537, "hse06_gap_ev": 5.851, "relaxation": {"converged": true, "steps": 7, "energy_change_ev": -0.105, "largest_force_left_ev_per_angstrom": 0.029}, "structure_from_the_learned_potential": {"cubic_cell_side_angstrom": 10.497, "positions_angstrom": {"Al": [[10.07, 10.47, 6.089], [9.941, 8.408, 2.297], [1.471, 6.435, 0.768], [10.366, 5.25, 8.783], [8.564, 1.581, 3.239], [0.998, 8.755, 10.268], [8.248, 0.268, 8.554]], "La": [[0.999, 6.532, 5.986], [4.699, 8.135, 6.399], [9.835, 3.205, 6.117]], "O": [[9.967, 8.745, 6.32], [4.877, 7.417, 9.485], [1.164, 0.644, 6.301], [1.909, 1.179, 3.279], [9.96, 1.261, 2.09], [4.486, 7.895, 4.27], [2.346, 0.474, 8.695], [0.578, 4.617, 7.288], [6.964, 1.287, 2.815], [1.115, 5.475, 9.928], [9.8, 0.787, 4.434], [2.515, 7.837, 0.121], [2.582, 1.484, 0.678], [8.208, 4.72, 6.366], [4.706, 8.031, 1.566], [8.905, 0.948, 10.034], [8.999, 4.369, 9.378], [1.882, 6.037, 2.397], [3.826, 0.759, 6.55], [3.648, 3.436, 6.211], [7.305, 7.042, 5.359], [5.585, 5.148, 5.865], [4.993, 10.154, 3.13], [0.611, 8.683, 8.626], [6.553, 6.589, 7.713], [5.763, 2.489, 7.241], [10.128, 4.783, 2.209], [3.259, 6.152, 6.426], [4.067, 9.874, 10.296], [2.689, 8.985, 6.823], [7.637, 5.569, 3.167], [0.836, 4.689, 4.525], [4.323, 2.099, 2.479], [6.806, 8.148, 3.072], [8.858, 9.562, 1.528], [0.623, 9.399, 3.153], [0.656, 10.298, 0.399], [7.912, 3.817, 1.267], [0.162, 7.636, 0.897], [6.61, 5.404, 10.11], [6.527, 0.436, 8.599], [9.015, 0.938, 7.085], [6.836, 2.886, 9.593], [8.459, 9.033, 8.51], [5.361, 1.792, 4.778], [9.721, 6.68, 7.895], [4.458, 1.857, 9.463], [1.999, 3.491, 2.339], [9.309, 7.468, 3.606], [4.617, 4.987, 8.329], [8.737, 3.228, 3.742]], "Si": [[0.486, 0.468, 3.241], [4.089, 8.305, 0.127], [2.436, 0.066, 7.109], [8.602, 4.4, 2.598], [7.771, 7.071, 3.785], [5.909, 1.894, 8.754], [9.72, 8.283, 7.907], [1.117, 4.719, 2.93], [5.435, 1.204, 3.267], [4.212, 4.878, 6.727], [4.627, 2.112, 6.16], [5.664, 6.055, 9.0], [5.224, 8.55, 3.012], [9.647, 0.229, 0.73], [7.025, 5.757, 6.341], [3.35, 0.801, 9.928], [2.737, 2.085, 2.165], [7.657, 4.119, 10.187]]}}, "structure_relaxed_by_dft": {"cubic_cell_side_angstrom": 10.497, "positions_angstrom": {"Al": [[10.085, 10.476, 6.056], [9.899, 8.388, 2.254], [1.456, 6.419, 0.771], [10.404, 5.254, 8.781], [8.558, 1.57, 3.221], [0.998, 8.757, 10.271], [8.244, 0.222, 8.493]], "La": [[1.018, 6.522, 5.961], [4.726, 8.188, 6.429], [9.84, 3.183, 6.116]], "O": [[10.041, 8.747, 6.28], [4.902, 7.42, 9.532], [1.164, 0.67, 6.315], [1.891, 1.139, 3.214], [9.918, 1.24, 2.05], [4.433, 7.88, 4.307], [2.347, 0.534, 8.69], [0.572, 4.582, 7.272], [6.949, 1.25, 2.84], [1.159, 5.462, 9.921], [9.809, 0.759, 4.388], [2.516, 7.83, 0.117], [2.601, 1.528, 0.654], [8.179, 4.676, 6.404], [4.658, 8.062, 1.605], [8.937, 0.895, 9.955], [9.001, 4.445, 9.396], [1.856, 6.039, 2.412], [3.817, 0.811, 6.557], [3.641, 3.483, 6.246], [7.337, 7.018, 5.378], [5.571, 5.199, 5.903], [4.988, 10.139, 3.235], [0.574, 8.789, 8.639], [6.594, 6.58, 7.759], [5.768, 2.525, 7.246], [10.119, 4.784, 2.211], [3.253, 6.187, 6.508], [4.047, 9.885, 10.287], [2.72, 9.029, 6.868], [7.631, 5.537, 3.178], [0.823, 4.662, 4.525], [4.312, 2.064, 2.495], [6.757, 8.107, 3.102], [8.829, 9.539, 1.467], [0.593, 9.356, 3.129], [0.666, 10.275, 0.465], [7.917, 3.777, 1.268], [0.146, 7.616, 0.864], [6.609, 5.406, 10.165], [6.527, 0.438, 8.551], [9.0, 0.926, 7.032], [6.899, 2.885, 9.551], [8.428, 8.989, 8.397], [5.358, 1.828, 4.802], [9.842, 6.696, 7.838], [4.499, 1.863, 9.467], [2.002, 3.497, 2.341], [9.271, 7.461, 3.57], [4.638, 5.006, 8.368], [8.735, 3.209, 3.738]], "Si": [[0.468, 0.423, 3.168], [4.079, 8.312, 0.141], [2.439, 0.102, 7.117], [8.601, 4.38, 2.598], [7.748, 7.037, 3.791], [5.937, 1.905, 8.74], [9.753, 8.303, 7.86], [1.101, 4.717, 2.934], [5.419, 1.196, 3.312], [4.214, 4.916, 6.774], [4.617, 2.165, 6.182], [5.69, 6.063, 9.037], [5.186, 8.534, 3.061], [9.63, 0.204, 0.685], [7.035, 5.749, 6.375], [3.36, 0.83, 9.913], [2.731, 2.086, 2.155], [7.67, 4.132, 10.195]]}}, "run_times": ["a learned potential's quench at 7 K/ps in LAMMPS, 4 melts to a run, 4 runs (397 to 402 atoms): 3,815 to 3,900 s each on 4 vCPUs (AMD EPYC).", "a learned potential's quench of 6 small cells in LAMMPS (79 atoms): 196 s on 4 vCPUs (AMD EPYC).", "r²SCAN relaxation, 6 runs (79 to 81 atoms): 33 to 134 s each on 16 vCPUs (AMD EPYC, Intel Xeon).", "r²SCAN single point, 6 runs (79 to 81 atoms): 6 to 14 s each on 16 vCPUs (AMD EPYC, Intel Xeon).", "HSE06 single point, 6 runs (79 to 81 atoms): 11 to 35 s each on 16 vCPUs (AMD EPYC, Intel Xeon)."]}